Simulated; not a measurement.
{"material": "Pbcn W₂C(101) on I4₁/a ZrGeO₄(112)", "family": "metals on semiconductors and insulators", "design": {"substrate": "ZrGeO4", "film": "W2C", "fit": 1}, "method": "One abrupt interface between two stoichiometric slabs in vacuum, at 0 K, with the film strained to the substrate. Each crystal was relaxed beforehand in r²SCAN+rVV10 in VASP. The learned potential PET-MAD ranked its faces and endings, and with D3 chose the arrangement, and but for a ferromagnet set the film's thinning and inner displacements and each slab's far face, which DFT holds as they are. r²SCAN+rVV10 in our DFT code (PAW, 480 eV, dipole correction) relaxed up to 6 Å on each side of the interface, and the same atoms of each slab alone, for up to three pairs of endings. The values are those of the pair with the highest work of separation less what its two cuts cost in the potential. Band edges are those of the unstrained bulk crystals in HSE06, plus any spin–orbit shift from r²SCAN in VASP, lined up by the atoms' potentials in each slab's middle, and followed to the interface along any field there.", "check_against_measurements": {"summary": "The barriers were compared with published measurements on 249 pairs, whatever face was measured and with a pair's two barriers related by its measured gap, and were 0.45 eV off for electrons and 0.53 for holes (root mean square), with the largest misses on wide gaps. Their differences between two substrates under one metal beat predicting none, though for electrons only narrowly without the gaps of over 5 eV, but those between two metals on one substrate didn't: they were 0.44 eV off against 0.38, though 70% of those measured at 0.2 eV or more had the right sign. The works were compared with those of 62 pairs, mostly from liquid drops on ceramics or glass and then raised by 28% (the median by which the solid metals' calculated surface energies exceed their liquids' measured surface tensions), and were 0.76 J/m² too high on average, most of all on nitrides, SiC and diamond, and their differences were worse than predicting none (1.04 against 0.54 J/m²). The dipole is unchecked. Where two metals' barriers were calculated to differ by 0.65 eV or more, the measured difference was typically a third of that, so a ranking of metals is the calculation's, and may not hold in real contacts. The 25 electron barriers that were calculated at 0.6 eV or less, with 1.5 eV or more for holes, were 0.5 eV too low on average. About a fifth of the library was added after this comparison: most of its magnets, ordered alloys and semimetals, every crystal of over 24 atoms, and those with Pr, Nd or a noble gas. Eleven electron barriers with those metals, seven of them Cr's, were then 0.77 eV off, or 0.43 without Cr on BN, which was 2.2 eV too low. Three more were stopped unfinished.", "properties": {"electron barrier": {"bar": "missed, with an error in a change of substrate of 0.63 eV, against a bar of 0.40 and 1.31 for predicting no change", "least_change_taken_as_resolved": "0.65 eV"}, "hole barrier": {"bar": "missed, with an error in a change of substrate of 0.80 eV, against a bar of 0.40 and 1.71 for predicting no change", "least_change_taken_as_resolved": "0.8 eV"}}, "failed": {"a barrier's change between two metals on one substrate": "an error of 0.44 eV, against a bar of 0.40 and 0.38 for predicting no change", "work of separation": "an error in a change of 1.04 J/m², against a bar of 0.45 and 0.54 for predicting no change"}}, "warnings": ["Nothing tests whether the two crystals would react, or whether this interface could be grown. Other faces, endings or oxygen contents can give very different values."], "caution": "Some of these results are doubtful; see the notes after them.", "substrate": {"formula": "ZrGeO4", "space_group": "I4_1/a", "lattice_lengths_A": [4.869, 4.869, 10.553], "face": "(112)", "cells_in_the_ending": 1, "outer_planes_before_relaxing": "O, O₂ at 0.4 Å, Zr₂Ge₂O at 1.1 Å, O at 1.3 Å", "hse06_gap_eV": 5.82, "spin_orbit_coupling_included": true, "bare_ionisation_energy_eV": 8.63, "bare_electron_affinity_eV": 2.8}, "film": {"formula": "W2C", "space_group": "Pbcn", "lattice_lengths_A": [4.705, 6.063, 5.194], "face": "(101)", "cells_in_the_ending": 1, "outer_planes_before_relaxing": "W, W₂ at 1.2 Å, WC₂ at 1.5 Å, W at 1.7 Å", "bare_work_function_eV": 4.3}, "fit": "1 cell of W₂C(101) on 1 of ZrGeO₄(112), with [010] along [11-1], in 43.4 Å² and 126 atoms; the film is strained by +3.9% and −1.8% in the plane and −0.8% along its normal", "values": {"electron_barrier_eV": 1.35, "hole_barrier_eV": 4.47, "work_of_separation_J_per_m2": 3.05, "shortest_distance_across_A": 2.11, "interface_dipole_eV": 0.14}, "standard_errors": {"work_of_separation_J_per_m2": 0.09, "electron_barrier_eV": 0.35, "hole_barrier_eV": 0.35, "interface_dipole_eV": 0.26, "shortest_distance_across_A": 0.06}, "definitions": {"electron_barrier_eV": "The substrate's conduction edge less the Fermi level.", "hole_barrier_eV": "The Fermi level less the substrate's valence edge.", "work_of_separation_J_per_m2": "The energy to part the interface into two relaxed slabs, with the film still strained.", "shortest_distance_across_A": "The shortest distance between an atom of the substrate and one of the film.", "interface_dipole_eV": "How far joining raises the film's levels against the substrate's, from where a common vacuum level puts them.", "standard_errors": "Rough allowances for tied endings, a field in a slab or charge in r²SCAN's bands. They aren't statistical, and leave out the method's own error."}, "search": ["the learned potential PET-MAD, with D3's dispersion, relaxed 96 placings of 3 pairs of endings, and has a work of separation of 3.27 J/m² for this one", "ZrGeO₄ ends, before relaxing and in one cell of its face, in O, O₂ at 0.4 Å, Zr₂Ge₂O at 1.1 Å, O at 1.3 Å", "W₂C ends, before relaxing and in one cell of its face, in W, W₂ at 1.2 Å, WC₂ at 1.5 Å, W at 1.7 Å"], "other_endings": ["in the same DFT with W₂C ending in W₂, WC₂ at 0.4 Å, W at 0.6 Å, W₂ at 1.8 Å, which ranks 0.08 J/m² behind: electron barrier 2.05 eV, hole barrier 3.77 eV, dipole −0.38 eV and work of separation 2.86 J/m²", "in the same DFT with W₂C ending in WC₂, W₂ at 0.5 Å, W₂ at 1.7 Å, WC₂ at 2.1 Å, which ranks 0.47 J/m² behind: electron barrier 2.06 eV, hole barrier 3.76 eV, dipole −0.28 eV and work of separation 2.59 J/m²", "another pair of endings ties with the first, in this ranking or in the potential's alone, so its values could have come first"], "bonding": "shortest distance across 2.11 Å (W–O, the film's atom first); contacts within 1.17 times their covalent radii and 0.7 Å of both atoms' shortest: W–O 13.8 per nm² at 2.11–2.45 Å, W–Ge 4.6 per nm² at 2.53–3.17 Å", "structure": {"cell_A": [[6.3, 0.0, 0.0], [0.0, 6.885, 0.0], [0.0, 0.0, 46.08]], "symbols": "O O O O Zr Zr Ge Ge O O O O O O O O Zr Zr Ge Ge O O O O O O O O Zr Zr Ge Ge O O O O O O O O Zr Zr Ge Ge O O O O O O O O Zr Zr Ge Ge O O O O O O O O Zr Zr Ge Ge O O O O O O O O Zr Zr Ge Ge O O O O W C C W W W W C C W W W W C C W W W W C C W W W W C C W W W W C C W W W W C C W W W", "substrate_atoms": 84, "positions_from_the_learned_potential_A": [[2.78, 5.82, 7.08], [2.56, 1.8, 7.54], [4.8, 3.3, 7.35], [5.28, 0.25, 7.7], [4.37, 5.18, 8.12], [1.41, 6.76, 8.2], [4.37, 1.78, 8.08], [1.46, 3.25, 8.28], [0.51, 4.76, 8.05], [0.6, 1.88, 8.93], [2.83, 3.96, 9.11], [3.12, 6.64, 9.37], [4.5, 2.04, 9.87], [4.8, 4.83, 10.24], [0.57, 6.58, 10.23], [0.93, 3.62, 10.86], [6.3, 1.69, 11.02], [3.21, 3.44, 11.09], [0.03, 5.12, 11.07], [3.18, 0.02, 11.1], [2.24, 1.51, 11.27], [2.65, 5.38, 11.82], [4.74, 0.34, 11.86], [4.98, 3.12, 12.2], [0.14, 5.49, 12.8], [0.37, 1.4, 13.15], [2.48, 3.23, 13.2], [2.83, 0.21, 13.74], [1.93, 5.16, 13.94], [5.08, -0.0, 13.94], [1.93, 1.72, 13.94], [5.08, 3.44, 13.94], [4.17, 4.95, 14.14], [4.53, 1.93, 14.69], [0.33, 3.77, 14.73], [0.56, 6.56, 15.08], [2.02, 2.04, 15.68], [2.25, 4.84, 16.03], [4.36, 6.68, 16.08], [4.71, 3.65, 16.62], [3.81, 1.72, 16.82], [0.66, 3.44, 16.82], [3.81, 5.16, 16.82], [0.66, -0.0, 16.82], [6.05, 1.51, 17.03], [0.11, 5.37, 17.57], [2.21, 0.32, 17.62], [2.44, 3.12, 17.97], [3.91, 5.49, 18.56], [4.14, 1.4, 18.92], [6.24, 3.23, 18.96], [0.29, 0.21, 19.5], [5.69, 5.16, 19.71], [2.54, -0.0, 19.71], [5.69, 1.72, 19.71], [2.54, 3.44, 19.71], [1.63, 4.95, 19.91], [1.99, 1.93, 20.45], [4.09, 3.77, 20.5], [4.32, 6.56, 20.85], [5.79, 2.03, 21.47], [6.01, 4.81, 21.81], [1.82, 6.68, 21.87], [2.21, 3.66, 22.45], [1.3, 1.72, 22.59], [4.43, 3.42, 22.57], [1.26, 5.15, 22.54], [4.46, 0.06, 22.55], [3.52, 1.52, 22.8], [3.94, 5.42, 23.33], [5.97, 0.36, 23.42], [6.2, 3.14, 23.8], [1.31, 5.47, 24.28], [1.6, 1.38, 24.69], [3.79, 3.25, 24.82], [4.25, 0.08, 25.47], [3.16, 5.19, 25.25], [0.03, 0.03, 25.47], [2.79, 2.12, 25.83], [0.03, 3.39, 25.54], [5.55, 4.88, 26.12], [5.98, 1.96, 26.49], [1.73, 3.69, 26.22], [1.8, 6.27, 26.58], [5.3, 6.64, 38.77], [3.94, 1.25, 39.0], [5.46, 4.63, 38.82], [5.36, 2.67, 38.41], [2.45, 2.42, 38.3], [3.73, 4.64, 37.42], [0.68, 4.74, 37.32], [2.23, 6.11, 37.21], [0.67, 2.67, 37.11], [0.64, 0.58, 36.88], [3.77, 0.59, 36.85], [2.22, 2.82, 35.67], [5.38, 2.82, 35.64], [3.81, 4.24, 35.39], [5.4, 0.77, 35.38], [5.43, 5.6, 35.1], [2.25, 5.64, 35.05], [3.82, 0.88, 33.95], [0.67, 0.93, 33.92], [2.28, 2.31, 33.64], [0.66, 5.75, 33.64], [0.67, 3.69, 33.36], [3.82, 3.74, 33.34], [2.23, 5.86, 32.21], [5.42, 5.91, 32.19], [3.8, 0.41, 31.96], [5.42, 3.84, 31.92], [5.43, 1.78, 31.62], [2.22, 1.79, 31.6], [3.85, 3.97, 30.47], [0.6, 4.0, 30.38], [2.22, 5.37, 30.18], [0.64, 1.94, 30.09], [0.58, 6.76, 29.86], [3.86, 6.75, 29.96], [2.43, 2.16, 28.93], [5.28, 2.11, 28.72], [3.81, 3.59, 28.28], [5.39, 0.1, 28.33], [5.37, 4.95, 28.32], [2.2, 4.92, 28.16], [3.46, 0.27, 27.44]], "relaxed_positions_A": [[2.78, 5.82, 7.08], [2.56, 1.8, 7.54], [4.8, 3.3, 7.35], [5.28, 0.25, 7.7], [4.37, 5.18, 8.12], [1.41, 6.76, 8.2], [4.37, 1.78, 8.08], [1.46, 3.25, 8.28], [0.51, 4.76, 8.05], [0.6, 1.88, 8.93], [2.83, 3.96, 9.11], [3.12, 6.64, 9.37], [4.5, 2.04, 9.87], [4.8, 4.83, 10.24], [0.57, 6.58, 10.23], [0.93, 3.62, 10.86], [6.3, 1.69, 11.02], [3.21, 3.44, 11.09], [0.03, 5.12, 11.07], [3.18, 0.02, 11.1], [2.24, 1.51, 11.27], [2.65, 5.38, 11.82], [4.74, 0.34, 11.86], [4.98, 3.12, 12.2], [0.14, 5.49, 12.8], [0.37, 1.4, 13.15], [2.48, 3.23, 13.2], [2.83, 0.21, 13.74], [1.93, 5.16, 13.94], [5.08, 0.0, 13.94], [1.93, 1.72, 13.94], [5.08, 3.44, 13.94], [4.17, 4.95, 14.14], [4.53, 1.93, 14.69], [0.33, 3.77, 14.73], [0.56, 6.56, 15.08], [2.02, 2.04, 15.68], [2.25, 4.84, 16.03], [4.36, 6.68, 16.08], [4.71, 3.65, 16.62], [3.81, 1.72, 16.82], [0.66, 3.44, 16.82], [3.81, 5.16, 16.82], [0.66, 0.0, 16.82], [6.05, 1.51, 17.03], [0.11, 5.37, 17.57], [2.21, 0.32, 17.62], [2.44, 3.12, 17.97], [3.91, 5.49, 18.56], [4.14, 1.4, 18.92], [6.24, 3.23, 18.96], [0.29, 0.21, 19.5], [5.69, 5.16, 19.71], [2.54, 0.0, 19.71], [5.69, 1.72, 19.71], [2.54, 3.44, 19.71], [1.63, 4.95, 19.91], [1.99, 1.93, 20.45], [4.09, 3.77, 20.5], [4.32, 6.56, 20.85], [5.79, 2.03, 21.46], [6.01, 4.81, 21.78], [1.81, 6.67, 21.83], [2.19, 3.65, 22.42], [1.28, 1.71, 22.62], [4.43, 3.42, 22.61], [1.25, 5.15, 22.55], [4.45, 0.05, 22.57], [3.51, 1.52, 22.77], [3.92, 5.41, 23.31], [5.97, 0.35, 23.4], [6.19, 3.15, 23.79], [1.3, 5.47, 24.27], [1.6, 1.38, 24.67], [3.77, 3.25, 24.79], [4.25, 0.05, 25.45], [3.16, 5.19, 25.28], [0.03, 0.03, 25.5], [2.8, 2.13, 25.85], [0.03, 3.39, 25.55], [5.53, 4.86, 26.12], [5.95, 1.94, 26.44], [1.71, 3.68, 26.18], [1.77, 6.25, 26.56], [5.29, 6.65, 38.81], [3.93, 1.25, 39.04], [5.45, 4.64, 38.87], [5.35, 2.67, 38.45], [2.44, 2.43, 38.34], [3.71, 4.65, 37.47], [0.67, 4.75, 37.36], [2.22, 6.12, 37.25], [0.66, 2.68, 37.15], [0.63, 0.59, 36.93], [3.76, 0.6, 36.89], [2.21, 2.83, 35.71], [5.37, 2.83, 35.68], [3.8, 4.24, 35.43], [5.39, 0.78, 35.42], [5.42, 5.6, 35.14], [2.24, 5.64, 35.1], [3.81, 0.89, 33.99], [0.66, 0.94, 33.97], [2.27, 2.32, 33.68], [0.65, 5.76, 33.69], [0.66, 3.69, 33.4], [3.81, 3.74, 33.38], [2.23, 5.87, 32.23], [5.4, 5.93, 32.25], [3.79, 0.43, 31.97], [5.41, 3.85, 31.97], [5.43, 1.8, 31.66], [2.2, 1.81, 31.62], [3.87, 3.98, 30.48], [0.56, 4.03, 30.43], [2.19, 5.38, 30.2], [0.61, 1.95, 30.15], [0.54, 6.77, 29.88], [3.86, 6.77, 29.97], [2.4, 2.16, 28.99], [5.31, 2.11, 28.77], [3.77, 3.57, 28.28], [5.39, 0.11, 28.3], [5.35, 4.94, 28.36], [2.2, 4.96, 28.21], [3.45, 0.28, 27.45]], "largest_force_eV_per_A": 0.05}, "notes_on_the_results": {"known_limit": "The crystals have begun to react or mix, which the values include, where atoms have lost at least half of their shortest bonds to their own crystal and are bonded to the other: 1 O of ZrGeO₄ (from Ge to W). Against measurements of liquid metals on crystals with a gap, this method's works of separation did worse than predicting no change. They are those of ideal, clean faces, and can be many times the measured ones, above all on diamond, SiC and nitrides. Where a line on other endings gives only their values, their warnings weren't printed. Such an ending may have a field, charge in its bands, next to no gap or rearranged atoms, as about half of those in a test of junctions did. Our DFT code often warns that a k-mesh, which is shifted off Γ, lacks the crystal's symmetry. For 107 bulk crystals with that warning, the HSE06 gaps were within 0.1 eV of VASP's. Its effect on the slabs is untested."}, "run_times": ["structure search with the learned potential PET-MAD and D3 (126 atoms): 481 s on 16 vCPUs (AMD EPYC).", "r²SCAN+rVV10 potentials and edges of a bulk crystal in our DFT code (12 atoms): 6 s on 16 vCPUs (AMD EPYC).", "HSE06 band edges of a bulk crystal in our DFT code (12 atoms): 14 s on 16 vCPUs (AMD EPYC).", "r²SCAN+rVV10 relaxation of a slab in our DFT code, 7 runs (42 to 126 atoms): 31 to 795 s each on 16 vCPUs (AMD EPYC, Intel Xeon).", "r²SCAN+rVV10 single point of a slab in our DFT code, 7 runs (42 to 126 atoms): 31 to 318 s each on 16 vCPUs (AMD EPYC, Intel Xeon)."]}